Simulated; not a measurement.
{"formula": "MnSb3", "space_group": "Pnma", "property": "magnetocrystalline anisotropy and orbital moments", "method": {"name": "r²SCAN with spin–orbit coupling, in the projected form, by second variation, summed by tetrahedra, without the spins' canting", "program": "dft", "known_error": "On 20 ferromagnetic metals in our tests, given their measured structures and orders, it had the measured easy direction for 16 and the anisotropy constant within a factor of two for 10, but another order can reverse its sign. r²SCAN has no unique form for spins that can tilt. On 60 random magnets with small cells, in the DFT code but with smearing, older PAW data and coarser k-meshes, the spin–orbit part in its multicollinear form, which we trust less, differed from the projected form's by a median of 21%, and had the other sign for 6."}, "notes": ["The anisotropy field is 2K/M, the magnetic hardness is √(K/μ₀M²), and the bound on the energy product is for a coercivity as large as that field.", "The anisotropy is for 0 K, and includes the dipolar energy. We haven't tested the orbital moments against measurements.", "An element's sites are numbered as they come in the structure.", "The remaining notes are on the crystal's structure and ground state.", "r²SCAN can give a metal moments that are too large, or that the real one lacks, and can choose the wrong order."], "caution": "The crystal's structure or ground state is in some doubt; see the notes after the results.", "values": {"anisotropy_constant_MJ_per_m3": 0.94, "anisotropy_energy_meV_per_magnetic_atom": 0.65, "easy_axis": "a", "hard_axis": "b", "direction_is_clear_of_the_k_point_error": true, "anisotropy_field_T": 6.0, "magnetic_hardness_parameter": 2.78, "bound_on_the_energy_product_kJ_per_m3": 30, "spin_magnetisation_T": 0.39, "orbital_moments_μB": {"spins along a": {"Mn": 0.032, "Sb2": 0.013, "Sb3": 0.01}, "spins along c": {"Mn": 0.032, "Sb2": 0.018, "Sb3": 0.007}}}, "structure": {"cell": {"a": 18.327, "b": 4.245, "c": 5.692}, "sites": [["Mn", "4c", 0.1622, 0.25, 0.1799], ["Sb", "4c", 0.0188, 0.25, 0.3371], ["Sb", "4c", 0.2967, 0.25, 0.9666], ["Sb", "4c", 0.3797, 0.25, 0.3968]], "relaxed_in": "r²SCAN", "starting_structure": "a guess, made by putting other elements into a known structure and scaling its cell"}, "ground_state": {"method": "r²SCAN", "program": "dft", "energy_above_hull_meV_per_atom": 79, "magnetic_order": "ferromagnetic"}, "notes_on_the_results": {"notes": ["Spin–orbit coupling is added to the collinear state by second variation. In r²SCAN the spin moments within atomic spheres are Mn 3.87, Sb2 −0.15, Sb3 −0.03 μB.", "The easiest direction is a. Spins along c cost 0.65 meV per magnetic atom more, and along b, the hardest, 0.75. The barrier between the first two is K = 0.94 MJ/m³, to within about 0.05 from the k-points and how they are summed.", "In meV per magnetic atom, the energy along c less that along a is made of +0.65 from spin–orbit coupling in second variation with smearing, +0.00 from removing the smearing and +0.00 from the dipolar fields between the atoms (without a sample's shape). Half the change in each element's spin–orbit energy is Mn +0.14, Sb +0.46. That splits what two elements cause together equally between them, and would add up to the first part if second order were exact.", "Orbital moments are means over a site's atoms, projected on orthogonalised (Löwdin) atomic orbitals, in second variation, and positive where parallel to the atom's spin.", "The dipolar part is summed over the spin density of the run without spin–orbit coupling. It leaves out each atom's field on itself, taking an atom to be all the points that lie nearest to it.", "In its projected form, r²SCAN sees the spin density only along the direction that is being tested, so a tilt of the spins away from that direction has no exchange field. Symmetry lets the spins cant when they lie along some of these directions. The projected form leaves out the energy of that canting, which can exceed the whole anisotropy, and reverse its sign.", "The finest k-mesh has 3,240 points. The directions' energies are summed on it by tetrahedra, which have no smearing but converge more slowly with the k-mesh. The density, the spin and orbital moments and the elements' shares have a Gaussian smearing of 0.1 eV. The PAW data and the cutoff, of 528 eV, are the defaults of the DFT code.", "The remaining notes are on the crystal's structure and ground state.", "The crystal's relaxation moved far from the starting structure.", "Another structure of this formula, one built by analogy with a form of FeSb₃, in space group Im-3, lies 24 meV per atom below the crystal."]}, "run_times": {"this_property": ["r²SCAN single point (16 atoms, 120 k-points, spin-polarised): 38 s on 8 vCPUs (Intel Xeon).", "NumPy and SciPy, dipolar sum over the spin density: 9 s on 8 vCPUs (Intel Xeon).", "r²SCAN single point with force-theorem magnetic anisotropy, continued from the converged state, 2 runs (16 atoms, 120 k-points, spin-polarised): 5.4 min (960-point k-mesh for the non-self-consistent bands) and 12 min (3,240-point k-mesh for the non-self-consistent bands) on 8 vCPUs (Intel Xeon).", "Together these used 2.4 vCPU-hours."]}}